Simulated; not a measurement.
{"property": "wetting of a surface by a metal: the energies of its first pseudomorphic layers", "metal": "Pt", "substrate": "TiN(111), with a full layer of O in the places of the next N", "series": ["Whole layers on TiN(111), with a full layer of O in the places of the next N, by the metal", "Whole layers of Pt, by the substrate"], "slab": "The slab was cut from the bulk crystal, with 7 atomic layers, of which 4 are Ti. The lowest 3 are held at the bulk's places. A held layer of O covers its back. Its cell has 9 atoms. The full, ordered layer is an idealised ending.", "method": "Plane-wave PAW DFT, with a dipole correction, a 16×16 k-mesh and 0.15 eV of Gaussian smearing, from which the energies are extrapolated to none. r²SCAN+rVV10 (cutoff 570 eV) chose the structures. PBEsol (510 eV), rev-vdW-DF2 (510 eV) and RPBE (510 eV) relaxed those again wherever they give a value, with no wider search. All are on r²SCAN+rVV10's lattice. In the DFT code each final energy had a search for lower electronic states with collinear spins, which doesn't try every magnetic order. There is no spin–orbit, zero-point or thermal term, and no vibrations were calculated. The free atom is in each method's lowest state, which needn't be the real atom's.", "search": "Each layer has one atom in the face's smallest cell. It was relaxed from several symmetric places on each of the lowest stacks so far. Each method then relaxed the best again from a shifted start with no symmetry, while the other places may be saddles. The face's smallest cell allows nothing with a longer period, such as a slightly denser or looser layer, a dislocation, a ripple, or an alloy or antiferromagnetic order within a layer, any of which could lie lower. The clean face is unreconstructed too, which favours wetting where the real one reconstructs.", "definitions": "A layer's energy is the best stack's with it less the best without it, for each atom, over the unstrained bulk metal. If the first is negative, a whole layer is lower than large islands on this bare surface, so the metal wets it in equilibrium. If it's positive, this pseudomorphic layer alone doesn't wet.", "known_errors": "This method missed our own mark against measurements. In r²SCAN+rVV10 the first layer's sign gave the observed growth in 29 of 35 pairs, and wrongly said 'wets' in 1 and 'does not wet' in 5, while guessing that metals alone are wetted gets 29. Most of the latter misses are cobalt's. Real growth needn't be in equilibrium, and no nitride or carbide was among those pairs. On twelve of their own faces, metals' layers, which should be zero, were within 0.04 eV of it (about 1% of their cohesive energies). The smallest cell can hold a layer that isn't stable. ", "doubts": ["Some of these results are doubtful; see the notes after them."], "layers'_energies_over_the_bulk_metal_eV": {"layer 1": {"r²SCAN+rVV10": 1.94, "PBEsol": 2.06, "rev-vdW-DF2": 1.83, "RPBE": 1.54}, "layer 2": {"r²SCAN+rVV10": 0.08, "PBEsol": 0.05, "rev-vdW-DF2": 0.02, "RPBE": 0.14}, "layer 3": {"r²SCAN+rVV10": 0.07, "PBEsol": 0.04, "rev-vdW-DF2": 0.03, "RPBE": 0.03}}, "agreement_on_the_sign": {"layer 1": "all 4 methods agree", "layer 2": "too close to tell, as a value is within 0.04 eV of zero", "layer 3": "too close to tell, as a value is within 0.04 eV of zero"}, "first_layer's_change_of_the_surface_energy_J_per_m2": {"r²SCAN+rVV10": 4.03, "PBEsol": 4.27, "rev-vdW-DF2": 3.79, "RPBE": 3.2}, "first_layer's_binding_against_free_atoms_eV": {"r²SCAN+rVV10": 4.17, "PBEsol": 4.36, "rev-vdW-DF2": 4.08, "RPBE": 3.29}, "free_atom's_unpaired_electrons": {"r²SCAN+rVV10": 2.0, "PBEsol": 2.0, "rev-vdW-DF2": 2.0, "RPBE": 2.0}, "bulk_metal_cohesive_energy_eV": {"r²SCAN+rVV10": 6.11, "PBEsol": 6.41, "rev-vdW-DF2": 5.9, "RPBE": 4.83}, "in_r²SCAN+rVV10": {"surface_cell_ang": [[2.587, -1.494], [0.0, 2.987]], "bulk_metal": "fcc, with a = 3.926 Å", "principal_strains_of_the_layers_percent": {"against its own fcc (111)": [7.6, 7.6]}, "clean_slab": {"work_function_eV": 5.64}, "with 1 layer": {"neighbours_beneath_from_the_first_layer_up": ["1 O at 2.19 Å, and straight above O at a depth of 2.19 Å"], "top_layer's_other_places_over_this_one_eV": {"3 O at 3.23 Å and 1 Ti at 3.62 Å, and straight above Ti at a depth of 3.62 Å": 0.22}, "bader_charges_from_the_first_layer_up_e": [0.13], "Hirshfeld_moments_from_the_first_layer_up_muB": [0.84], "top_layer's_d_band_centre_within_-10_to_8_eV_of_the_Fermi_level_eV": -1.84, "work_function_eV": 5.54, "atoms_ang": ["O 0.000 0.000 2.000", "Ti 1.725 0.000 2.950", "N 0.862 1.494 4.170", "Ti 0.000 0.000 5.389", "N 1.725 0.000 6.612", "Ti 0.862 1.494 7.831", "N 0.000 0.000 9.056", "Ti 1.725 0.000 10.261", "O 0.862 1.494 11.286", "Pt 0.862 1.494 13.480"]}, "with 2 layers": {"neighbours_beneath_from_the_first_layer_up": ["1 O at 2.16 Å, and straight above O at a depth of 2.16 Å", "1 Pt at 2.70 Å and 2 Pt at 2.71 Å, and straight above N at a depth of 6.48 Å"], "bader_charges_from_the_first_layer_up_e": [0.18, -0.02], "Hirshfeld_moments_from_the_first_layer_up_muB": [0.57, 0.52], "top_layer's_d_band_centre_within_-10_to_8_eV_of_the_Fermi_level_eV": -2.05, "work_function_eV": 5.86, "atoms_ang": ["O 0.000 0.000 2.000", "Ti 1.725 0.000 2.950", "N 0.862 1.494 4.170", "Ti 0.000 0.000 5.389", "N 1.724 0.000 6.611", "Ti 0.862 1.494 7.833", "N 0.000 0.001 9.061", "Ti 1.724 0.001 10.251", "O 0.862 1.495 11.292", "Pt 0.860 1.497 13.454", "Pt 2.585 -1.490 15.538"]}, "with 3 layers": {"neighbours_beneath_from_the_first_layer_up": ["1 O at 2.16 Å, and straight above O at a depth of 2.16 Å", "3 Pt at 2.70 Å, and straight above N at a depth of 6.47 Å", "1 Pt at 2.69 Å and 2 Pt at 2.70 Å, and straight above Ti at a depth of 7.35 Å"], "bader_charges_from_the_first_layer_up_e": [0.12, 0.12, -0.07], "Hirshfeld_moments_from_the_first_layer_up_muB": [0.44, 0.53, 0.46], "top_layer's_d_band_centre_within_-10_to_8_eV_of_the_Fermi_level_eV": -2.12, "work_function_eV": 5.43, "atoms_ang": ["O 0.000 0.000 2.000", "Ti 1.725 0.000 2.950", "N 0.862 1.494 4.170", "Ti 0.000 0.000 5.389", "N 1.725 0.000 6.612", "Ti 0.863 1.493 7.832", "N 0.001 0.000 9.057", "Ti 1.726 0.000 10.249", "O 0.863 1.493 11.292", "Pt 0.866 1.492 13.448", "Pt 2.590 -1.494 15.527", "Pt 4.315 -4.482 17.598"]}}, "notes_on_the_results": {"doubts": ["The program questioned the state or energy of the free atom in PBEsol (fractionally_occupied_shell) and the free atom in rev-vdW-DF2 (fractionally_occupied_shell).", "With the stack of 1, a layer moved from r²SCAN+rVV10's structure by 2.5 Å in RPBE, so that energy is of another structure, which also affects any that is counted from it."]}, "run_times": ["r²SCAN+rVV10 relaxation of a clean slab (9 atoms): 68 s on 16 vCPUs (AMD EPYC).", "r²SCAN+rVV10 relaxation of whole layers, with the search for lower states, in the DFT code, 21 runs (10 to 12 atoms): 123 to 1,137 s each on 8 vCPUs (AMD EPYC).", "r²SCAN+rVV10 relaxation of whole layers from a shifted start, with no symmetry, in the DFT code, 3 runs (10 to 12 atoms): 113 to 194 s each on 8 vCPUs (AMD EPYC).", "PBEsol relaxation of a clean slab (9 atoms): 6 s on 16 vCPUs (AMD EPYC).", "PBEsol relaxation of whole layers, with the search for lower states, in the DFT code, 3 runs (10 to 12 atoms): 46 to 141 s each on 8 vCPUs (AMD EPYC).", "PBEsol relaxation of whole layers from a shifted start, with no symmetry, in the DFT code, 3 runs (10 to 12 atoms): 36 to 149 s each on 8 vCPUs (AMD EPYC).", "rev-vdW-DF2 relaxation of a clean slab (9 atoms): 8 s on 16 vCPUs (AMD EPYC).", "rev-vdW-DF2 relaxation of whole layers, with the search for lower states, in the DFT code, 3 runs (10 to 12 atoms): 51 to 143 s each on 8 vCPUs (AMD EPYC).", "rev-vdW-DF2 relaxation of whole layers from a shifted start, with no symmetry, in the DFT code, 3 runs (10 to 12 atoms): 41 to 121 s each on 8 vCPUs (AMD EPYC).", "RPBE relaxation of a clean slab (9 atoms): 7 s on 16 vCPUs (AMD EPYC).", "RPBE relaxation of whole layers, with the search for lower states, in the DFT code, 3 runs (10 to 12 atoms): 95 to 225 s each on 8 vCPUs (AMD EPYC).", "RPBE relaxation of whole layers from a shifted start, with no symmetry, in the DFT code, 3 runs (10 to 12 atoms): 45 to 145 s each on 8 vCPUs (AMD EPYC).", "r²SCAN+rVV10 single point of a clean slab, with the search for lower states, in the DFT code (9 atoms): 57 s on 16 vCPUs (AMD EPYC).", "r²SCAN+rVV10 states of a free atom in the DFT code (1 atoms): 323 s on 8 vCPUs (AMD EPYC).", "r²SCAN+rVV10 relaxation of a bulk metal in the DFT code (1 atoms): 10 s on 8 vCPUs (AMD EPYC).", "PBEsol single point of a clean slab, with the search for lower states, in the DFT code (9 atoms): 28 s on 16 vCPUs (AMD EPYC).", "PBEsol states of a free atom in the DFT code (1 atoms): 22 s on 8 vCPUs (AMD EPYC).", "PBEsol relaxation of a bulk metal in the DFT code (1 atoms): 7 s on 8 vCPUs (AMD EPYC).", "rev-vdW-DF2 single point of a clean slab, with the search for lower states, in the DFT code (9 atoms): 32 s on 16 vCPUs (AMD EPYC).", "rev-vdW-DF2 states of a free atom in the DFT code (1 atoms): 52 s on 8 vCPUs (AMD EPYC).", "rev-vdW-DF2 relaxation of a bulk metal in the DFT code (1 atoms): 14 s on 8 vCPUs (AMD EPYC).", "RPBE single point of a clean slab, with the search for lower states, in the DFT code (9 atoms): 29 s on 16 vCPUs (AMD EPYC).", "RPBE states of a free atom in the DFT code (1 atoms): 31 s on 8 vCPUs (AMD EPYC).", "RPBE relaxation of a bulk metal in the DFT code (1 atoms): 9 s on 8 vCPUs (AMD EPYC)."]}